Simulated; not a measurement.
{"property": "how strain changes a point defect's energies", "host": "monoclinic HfO2", "formula": "HfO2", "defect": "Ti on a site of Hf paired with an interstitial N", "symbol": "Ti_Hf–N_i", "method": "Plane-wave PAW DFT, in a supercell of 144 sites with one k-point away from Γ, Gaussian smearing of 0.01 eV and no symmetry, at 0 K and without vibrations, dispersion or spin–orbit coupling. Each charge starts from its own lowest site, structure and spin, which a search of many sites, rebonded shapes and random moves had found in r²SCAN and HSE06, without strain and with an older build. HSE06 relaxed the atoms to 0.005 eV/Å without strain, and to 0.01 at each strain of the series. DD-r²SCAN and r²SCAN each moved the atoms again, without strain. Each method has its own lattice and elastic constants, and its cutoff's middle is 510 eV in HSE06, 570 eV in DD-r²SCAN and 570 eV in r²SCAN. DD-r²SCAN is a dielectric-dependent global hybrid on r²SCAN, whose 22.0% of exact exchange is the inverse of r²SCAN's optical permittivity. Each relaxed cell was searched for lower electronic states, with an open shell's net spin held. A strained one starts from the unstrained structure and magnetic order, so another form may come lower under strain. Dipoles come from the stress less the perfect supercell's, averaged over the defect's own symmetry. Charged formation energies have Kumagai and Oba's correction, with r²SCAN's static permittivity and its slope in the strain. Their dipoles take the band edge's own slope, in place of the program's estimated offset.", "known_error": "Against measurements, and as a share of their mean size, HSE06 missed the volumes of 12 dopants in Si, Ge, GaAs and diamond by 20% on average, the pressure shifts of 16 levels in Si, Ge, GaAs and InP by 19%, and the traceless dipoles of 6 defects in Si and diamond by 26%, with every clear sign right. Most of those levels' shifts are largely the band's own. No other host was checked, and so no oxide or nitride.", "definitions": "Strain and stress are positive in tension. The conventional cell's a lies along x and its b in the plane of x and y, and tensors are listed as xx, yy, zz, yz, xz and xy. The elastic dipole is minus the formation energy's slope in the strain, with the atoms' chemical potentials fixed. The relaxation volume is that energy's slope in the pressure, where 1 Å³ is 6.24 meV/GPa. It's the crystal's change of volume at a fixed number of sites. An atom's listed neighbours are only its nearest, and may leave out bonds that are over about a tenth longer. A charged defect's values depend on where its electrons go, and have the Fermi level tied to the valence band's top unless they name the conduction band. Where a strain splits either edge, dipoles and slopes take its mean, while the series takes the highest valence state and the lowest conduction one. Under biaxial strain the crystal is a film on the named plane with a free face, and under uniaxial stress a bar along the named direction with free sides, both by linear elasticity. The values hold only for the printed form and its copies under the host's symmetry. Any form on an unlike site or along an unlike bond wasn't strained, though it can lie close in energy and have slopes of the other sign.", "notes": ["By the search it can also take the charge -4, -3, +3 and +5, at which it wasn't strained.", "All the methods share a supercell and k-point that needn't have the host's symmetry. Where an unpaired electron has nearly equal orbitals to choose from, that can pick one or turn the dipole."], "host_crystal": {"space_group": "P2_1/c", "a_b_c_Å": {"HSE06": [5.127, 5.174, 5.302], "DD-r²SCAN": [5.102, 5.164, 5.274], "r²SCAN": [5.113, 5.182, 5.295]}, "β_in_HSE06_degrees": 99.6, "volume_per_atom_Å3": {"HSE06": 11.56, "DD-r²SCAN": 11.42, "r²SCAN": 11.53}, "bulk_modulus_GPa": {"HSE06": 209, "DD-r²SCAN": 202, "r²SCAN": 195}, "elastic_constants_in_HSE06_GPa": {"C11": 358, "C12": 180, "C13": 107, "C15": 45, "C22": 421, "C23": 174, "C25": -9, "C33": 305, "C35": 2, "C44": 97, "C46": -11, "C55": 101, "C66": 141}, "band_gap_eV": {"HSE06": 5.72, "DD-r²SCAN": 6.59, "r²SCAN": 4.59}, "gap_under_pressure_meV_per_GPa": {"HSE06": 0.4, "DD-r²SCAN": 7.8, "r²SCAN": 5.4}, "dipole_to_add_per_unit_charge_for_the_conduction_band_in_HSE06_eV": [0.9, 1.7, -2.1, 0.0, -2.7, 0.0]}, "states": [{"charge": 2, "net_spin_μB": 1, "structure_in_HSE06": {"point_group_within_0.04_Å": "1", "in_words": "One Ti has 7 O at 1.88 to 2.22 Å, and lies 0.37 Å from a site of Hf, which in the perfect crystal has 7 neighbours at a mean 2.15 Å. One N lies between the sites, with 2 O at 1.34 to 1.35 Å. The host's other largest moves are O by 0.40 Å and O by 0.37 Å. The largest moments, in μB, are 0.59 on N, 0.15 on O and 0.13 on O.", "nearest_atoms_Å": ["Ti 1.18 -0.01 -0.56", "N -1.17 -0.01 0.54", "O -0.81 -0.88 -0.41", "O -0.51 1.15 0.31", "O 2.46 1.10 -1.37", "O 1.90 -1.44 -1.61", "O 0.17 0.64 -2.16", "O 1.52 -1.37 0.90", "O 1.88 1.08 1.12"]}, "Bader_charges_and_volumes_in_HSE06": "Ti +2.41 e and 6.9 Å³; N +0.22 e and 7.6 Å³; the perfect host's Hf +2.77 e and 9.8 Å³; the perfect host's O -1.39 e and 12.5 Å³", "elastic_dipole_eV": {"HSE06": [-1.6, 2.7, -0.9, 1.0, 1.3, -1.0], "DD-r²SCAN": [-2.6, 2.2, -2.6, 1.0, 1.5, -1.1], "r²SCAN": [-1.7, 2.9, -1.5, 1.0, 1.5, -1.1]}, "relaxation_volume_Å3": {"HSE06": -0.8, "DD-r²SCAN": -2.2, "r²SCAN": -1.3}, "relaxation_volume_with_the_Fermi_level_at_the_conduction_band_Å3": {"HSE06": -0.7, "DD-r²SCAN": 0.3, "r²SCAN": 0.4}, "slopes_of_the_formation_energy": {"meV_per_%_of_biaxial_strain": {"(0 0 1)": {"HSE06": -14, "DD-r²SCAN": -17, "r²SCAN": -22}}, "meV_per_%_of_strain_under_uniaxial_stress": {"[1 0 0]": {"HSE06": 32, "DD-r²SCAN": 41, "r²SCAN": 34}}}}, {"charge": 1, "net_spin_μB": 0, "structure_in_HSE06": {"point_group_within_0.1_Å": "1", "in_words": "One Ti has 1 N at 1.98 Å and 7 O at 2.03 to 2.16 Å, and lies 0.19 Å from a site of Hf, which in the perfect crystal has 7 neighbours at a mean 2.15 Å. One N lies between the sites, with 2 O at 1.41 to 1.43 Å and 1 Ti at 1.98 Å. The host's other largest moves are O by 0.31 Å.", "nearest_atoms_Å": ["Ti 0.83 -0.05 -0.52", "N -0.84 0.03 0.54", "O -0.67 1.36 0.11", "O -1.06 -0.81 -0.60", "O 1.37 -1.44 0.86", "O 2.23 1.11 -1.42", "O 1.72 -1.49 -1.66", "O -0.02 0.62 -2.33", "O 1.70 1.06 1.12"]}, "Bader_charges_and_volumes_in_HSE06": "Ti +2.31 e and 7.0 Å³; N -0.06 e and 8.3 Å³", "elastic_dipole_eV": {"HSE06": [-4.0, -0.2, -3.8, 0.7, 3.5, -2.3], "DD-r²SCAN": [-4.2, -0.8, -4.2, 0.8, 3.8, -2.5], "r²SCAN": [-3.0, 0.0, -3.3, 0.8, 3.6, -2.6]}, "relaxation_volume_Å3": {"HSE06": -3.1, "DD-r²SCAN": -4.0, "r²SCAN": -3.1}, "relaxation_volume_with_the_Fermi_level_at_the_conduction_band_Å3": {"HSE06": -3.1, "DD-r²SCAN": -2.7, "r²SCAN": -2.2}, "slopes_of_the_formation_energy": {"meV_per_%_of_biaxial_strain": {"(0 0 1)": {"HSE06": 19, "DD-r²SCAN": 20, "r²SCAN": 10}}, "meV_per_%_of_strain_under_uniaxial_stress": {"[1 0 0]": {"HSE06": 51, "DD-r²SCAN": 55, "r²SCAN": 45}}}}, {"charge": -1, "net_spin_μB": 0, "structure_in_HSE06": {"point_group_within_0.1_Å": "1", "in_words": "One Ti has 6 O at 1.92 to 2.23 Å and 1 N at 1.96 Å, and lies on a site of Hf, which in the perfect crystal has 7 neighbours at a mean 2.15 Å. One N has 1 O at 1.43 Å, 1 Ti at 1.96 Å and 2 Hf at 2.18 to 2.21 Å, and lies 0.22 Å from a site of O, which in the perfect crystal has 3 neighbours at a mean 2.08 Å. One O lies between the sites, with 1 N at 1.43 Å, 1 Ti at 1.93 Å and 1 Hf at 2.17 Å. The host's other largest moves are O by 0.42 Å.", "nearest_atoms_Å": ["Ti 0.69 -0.70 -0.69", "O -0.41 -0.22 0.82", "N -0.29 0.88 -0.09", "O -0.83 -1.81 -1.02", "O 0.08 -0.05 -2.55", "O 1.47 -2.09 0.75", "Hf 0.35 1.47 1.95", "Hf -2.17 1.99 -0.23", "O 2.33 0.43 -1.58", "O 1.89 -2.19 -1.83", "O -1.00 0.28 3.02"]}, "Bader_charges_and_volumes_in_HSE06": "Ti +2.33 e and 7.1 Å³; N -0.89 e and 11.1 Å³; O -0.83 e and 9.7 Å³", "elastic_dipole_eV": {"HSE06": [3.6, -4.6, 5.8, 1.6, 0.8, -1.4], "DD-r²SCAN": [4.8, -5.3, 8.7, 1.7, 0.6, -1.6], "r²SCAN": [4.9, -4.5, 8.3, 1.7, 0.4, -1.7]}, "relaxation_volume_Å3": {"HSE06": 2.7, "DD-r²SCAN": 4.9, "r²SCAN": 4.9}, "relaxation_volume_with_the_Fermi_level_at_the_conduction_band_Å3": {"HSE06": 2.6, "DD-r²SCAN": 3.7, "r²SCAN": 4.0}, "slopes_of_the_formation_energy": {"meV_per_%_of_biaxial_strain": {"(0 0 1)": {"HSE06": 66, "DD-r²SCAN": 89, "r²SCAN": 76}}, "meV_per_%_of_strain_under_uniaxial_stress": {"[1 0 0]": {"HSE06": -42, "DD-r²SCAN": -61, "r²SCAN": -57}}}}], "levels": [{"transition": "(+2/+1)", "above_the_valence_band_eV": {"HSE06": 1.92, "DD-r²SCAN": 2.38, "r²SCAN": 1.08}, "growth_of_its_distance_from_the_valence_band_meV_per_GPa": {"HSE06": -15, "DD-r²SCAN": -11, "r²SCAN": -11}, "growth_of_its_distance_from_the_conduction_band_meV_per_GPa": {"HSE06": 15, "DD-r²SCAN": 19, "r²SCAN": 16}}, {"transition": "(+1/-1)", "above_the_valence_band_eV": {"HSE06": 2.66, "DD-r²SCAN": 3.09, "r²SCAN": 1.88}, "growth_of_its_distance_from_the_valence_band_meV_per_GPa": {"HSE06": 18, "DD-r²SCAN": 28, "r²SCAN": 25}, "growth_of_its_distance_from_the_conduction_band_meV_per_GPa": {"HSE06": -18, "DD-r²SCAN": -20, "r²SCAN": -20}}], "agreement_of_the_methods": "Each of the defect's volumes and slopes has 3 methods. Of the 15 that aren't close to zero, they agree on every sign, and their range is a median 27% of the largest size. They agree on the order of the charges' volumes.", "series_in_HSE06": {"hydrostatic_pressure": {"volume_change_%": [-1.5, 0.0, 1.5], "pressure_GPa": [3.05, 0.0, -3.16], "band_gap_eV": [5.732, 5.718, 5.723], "charge_+2": {"change_in_formation_energy_meV": [-25, 0, -5], "the_same_at_the_conduction_band_meV": [2, 0, 5], "mean_distance_from_Ti_to_its_4_nearest_O_Å": [1.953, 1.957, 1.959], "mean_distance_from_N_to_its_2_nearest_O_Å": [1.343, 1.343, 1.345]}, "charge_+1": {"change_in_formation_energy_meV": [-63, 0, 52], "the_same_at_the_conduction_band_meV": [-50, 0, 57], "mean_distance_from_Ti_to_its_1_nearest_N_Å": [1.975, 1.977, 1.978], "mean_distance_from_N_to_its_2_nearest_O_Å": [1.42, 1.421, 1.422]}, "charge_-1": {"change_in_formation_energy_meV": [71, 0, -38], "mean_distance_from_Ti_to_its_4_nearest_O_Å": [2.011, 2.014, 2.017], "mean_distance_from_N_to_its_1_nearest_O_Å": [1.433, 1.431, 1.431]}, "(+2/+1)_above_the_valence_band_eV": [1.886, 1.924, 1.98], "(+1/-1)_above_the_valence_band_eV": [2.731, 2.619]}, "biaxial_strain_on_(0 0 1)": {"strain_%": [-2.0, -1.0, 0.0, 1.0, 2.0], "stress_GPa": [-8.91, -4.41, 0.0, 4.24, 8.28], "volume_change_per_unit_strain": 1.08, "band_gap_eV": [5.882, 5.782, 5.718, 5.67, 5.63], "rise_of_the_valence_top_beyond_its_mean_slope_meV": [-37, -8, 0, -7, -28], "charge_+2": {"change_in_formation_energy_meV": [-29, 1, 0, -29, -87], "the_same_at_the_conduction_band_meV": [298, 129, 0, -125, -263], "mean_distance_from_Ti_to_its_4_nearest_O_Å": [1.948, 1.953, 1.957, 1.959, 1.961], "mean_distance_from_N_to_its_2_nearest_O_Å": [1.343, 1.343, 1.343, 1.344, 1.344]}, "charge_+1": {"change_in_formation_energy_meV": [-47, -22, 0, 15, 22], "the_same_at_the_conduction_band_meV": [117, 42, 0, -33, -66], "mean_distance_from_Ti_to_its_1_nearest_N_Å": [1.961, 1.968, 1.977, 1.985, 1.994], "mean_distance_from_N_to_its_2_nearest_O_Å": [1.418, 1.42, 1.421, 1.423, 1.424]}, "charge_-1": {"change_in_formation_energy_meV": [-103, -61, 0, 69, 142], "mean_distance_from_Ti_to_its_4_nearest_O_Å": [2.007, 2.01, 2.014, 2.017, 2.022], "mean_distance_from_N_to_its_1_nearest_O_Å": [1.428, 1.43, 1.431, 1.433, 1.435]}, "(+2/+1)_above_the_valence_band_eV": [1.906, 1.901, 1.924, 1.967, 2.033]}, "uniaxial_stress_along_[1 0 0]": {"strain_%": [-1.0, 0.0, 1.0], "stress_GPa": [-2.48, 0.0, 2.59], "volume_change_per_unit_strain": 0.49, "band_gap_eV": [5.737, 5.718, 5.7], "charge_+2": {"change_in_formation_energy_meV": [-31, 0, 28], "the_same_at_the_conduction_band_meV": [6, 0, -9], "mean_distance_from_Ti_to_its_4_nearest_O_Å": [1.958, 1.957, 1.955], "mean_distance_from_N_to_its_2_nearest_O_Å": [1.343, 1.343, 1.344]}, "charge_+1": {"change_in_formation_energy_meV": [-50, 0, 48], "the_same_at_the_conduction_band_meV": [-31, 0, 30], "mean_distance_from_Ti_to_its_1_nearest_N_Å": [1.971, 1.977, 1.981], "mean_distance_from_N_to_its_2_nearest_O_Å": [1.421, 1.421, 1.422]}, "charge_-1": {"change_in_formation_energy_meV": [46, 0, -38], "mean_distance_from_Ti_to_its_4_nearest_O_Å": [2.014, 2.014, 2.014], "mean_distance_from_N_to_its_1_nearest_O_Å": [1.432, 1.431, 1.431]}, "(+2/+1)_above_the_valence_band_eV": [1.905, 1.924, 1.944]}}, "run_times": ["HSE06 relaxation and search for lower states of the perfect supercell, in the DFT code (144 atoms): 42 s on one H200.", "HSE06 relaxation and search for lower states, in the DFT code, 3 runs (145 atoms): 47 to 54 s each on one H100.", "HSE06 relaxations and searches for lower states under strain of the perfect supercell, in the DFT code, 2 runs (144 atoms): 76 to 92 s each on one H200.", "HSE06 relaxations and searches for lower states under strain of the perfect supercell, in the DFT code (144 atoms): 138 s on one H100.", "HSE06 relaxations and searches for lower states under strain, in the DFT code, 3 runs (145 atoms): 253 to 328 s each on one H100.", "DD-r²SCAN relaxation and search for lower states of the perfect supercell, in the DFT code (144 atoms): 56 s on one H200.", "DD-r²SCAN relaxation and search for lower states, in the DFT code, 3 runs (145 atoms): 51 to 71 s each on one H100.", "r²SCAN relaxation and search for lower states of the perfect supercell, in the DFT code (144 atoms): 178 s on 16 vCPUs (AMD EPYC).", "r²SCAN relaxation and search for lower states, in the DFT code, 3 runs (145 atoms): 166 to 305 s each on 16 vCPUs (AMD EPYC, Intel Xeon)."]}